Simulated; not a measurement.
{"series": "Single impacts of Ar at 25 eV on Si(111), with one H on each top Si atom, after 7.8 exchanges per nm² of H for F, along the normal", "what_changes": "the aim", "about": "These values are gathered from the members' own records, and the series may have further members that aren't given here. A pair of members is compared in the methods that have both. The methods disagree on it if two put it in opposite orders, each by more than any stated margin, and it's otherwise too close to tell if one is within that margin. Signs are counted likewise. A percentage is null where the mean size is within the margin. Agreement between methods doesn't show that they're right.", "quantities": [{"quantity": "the share of its energy that the projectile takes away, in %", "methods_and_checks": ["Each value is from one trajectory of a neutral atom into a slab at rest, by Born–Oppenheimer dynamics in VASP in the functional that is named. It hasn't been checked against measurements. The periodic cells are small, which can change what leaves and the damage. Such cells were tested against much larger ones with Ar, on a learned potential. Where either cell lost an atom off its top, both lost as many in about 70%. The counts of broken bonds differed by 28% of their mean. Bonds are judged by distance."], "members": [{"member": "a point 0.1 Å from the highest Si atom", "note": "In r²SCAN: The Ar is reflected, and keeps 0.44 eV (1.8% of its energy). Nothing else leaves within 535 fs. Once relaxed, atoms of the slab that have moved by over 1 Å: 2 Si and 1 F (the deepest began 3.9 Å beneath the host's top). The furthest move is 5.67 Å. Bonds between its remaining atoms that are broken: 4 Si–Si and 1 Si–F. New ones: 7 Si–Si and 1 Si–F (1.63 to 2.49 Å).", "r²SCAN": 1.8}, {"member": "point 1 of an evenly scattered sequence", "note": "In r²SCAN: The Ar is reflected, and keeps 1.41 eV (5.6% of its energy). Nothing else leaves within 413 fs. Once relaxed, atoms of the slab that have moved by over 1 Å: 3 Si and 1 F (the deepest began 7.0 Å beneath the host's top), of which 1 took a like atom's place. The furthest move is 4.32 Å. Bonds between its remaining atoms that are broken: 7 Si–Si. New ones: 8 Si–Si (2.30 to 2.75 Å). Its own record lists a doubt.", "r²SCAN": 5.6}]}, {"quantity": "the projectile's greatest depth beneath the host's highest atom, in Å", "methods_and_checks": ["Each value is from one trajectory of a neutral atom into a slab at rest, by Born–Oppenheimer dynamics in VASP in the functional that is named. It hasn't been checked against measurements."], "members": [{"member": "a point 0.1 Å from the highest Si atom", "r²SCAN": -2.51}, {"member": "point 1 of an evenly scattered sequence", "note": "Its own record lists a doubt.", "r²SCAN": -0.41}]}, {"quantity": "the greatest kinetic energy of any of the slab's atoms, in eV", "methods_and_checks": ["Each value is from one trajectory of a neutral atom into a slab at rest, by Born–Oppenheimer dynamics in VASP in the functional that is named. It hasn't been checked against measurements."], "members": [{"member": "a point 0.1 Å from the highest Si atom", "r²SCAN": 16.52}, {"member": "point 1 of an evenly scattered sequence", "note": "Its own record lists a doubt.", "r²SCAN": 7.77}]}, {"quantity": "the potential energy at the step with the greatest force on the projectile, in eV", "methods_and_checks": ["Single points in VASP on structures from one r²SCAN trajectory for each member, counted from the slab at rest and the projectile far away. All the methods share those structures, and what an impact leaves is partly chance, so their agreement doesn't make a jump between members a trend. No such energy has been checked against a measurement."], "members": [{"member": "a point 0.1 Å from the highest Si atom", "r²SCAN": 12.26, "r²SCAN+rVV10": 12.16, "PBEsol": 11.82, "RPBE": 12.64}, {"member": "point 1 of an evenly scattered sequence", "note": "Its own record lists a doubt.", "r²SCAN": 14.05, "r²SCAN+rVV10": 13.86, "PBEsol": 13.15, "RPBE": 14.43}], "agreement": {"margin": 0.2, "all methods": {"on_each_member's_sign": {"agree": 2, "disagree": 0}, "on_each_pair's_order": {"agree": 1, "disagree": 0}}, "r²SCAN+rVV10 against r²SCAN": {"on_each_member's_sign": {"agree": 2, "disagree": 0}, "on_each_pair's_order": {"agree": 1, "disagree": 0}, "mean_difference": -0.145, "mean_absolute_difference_as_percent_of_the_mean_size": 1.1, "mean_absolute_difference_in_changes_between_members_as_percent_of_their_mean_size": 5.0}, "PBEsol against r²SCAN": {"on_each_member's_sign": {"agree": 2, "disagree": 0}, "on_each_pair's_order": {"agree": 1, "disagree": 0}, "mean_difference": -0.67, "mean_absolute_difference_as_percent_of_the_mean_size": 5.1, "mean_absolute_difference_in_changes_between_members_as_percent_of_their_mean_size": 25.7}, "RPBE against r²SCAN": {"on_each_member's_sign": {"agree": 2, "disagree": 0}, "on_each_pair's_order": {"agree": 1, "disagree": 0}, "mean_difference": 0.38, "mean_absolute_difference_as_percent_of_the_mean_size": 2.9, "mean_absolute_difference_in_changes_between_members_as_percent_of_their_mean_size": 0.0}}}, {"quantity": "the lasting energy of the relaxed slab and of all that left it, in eV", "methods_and_checks": ["Single points in VASP on structures from one r²SCAN trajectory for each member, counted from the slab at rest and the projectile far away. All the methods share those structures, and what an impact leaves is partly chance, so their agreement doesn't make a jump between members a trend. No such energy has been checked against a measurement. The periodic cells are small, which can change what leaves and the damage. Such cells were tested against much larger ones with Ar, on a learned potential. Where either cell lost an atom off its top, both lost as many in about 70%. The counts of broken bonds differed by 28% of their mean. Bonds are judged by distance."], "members": [{"member": "a point 0.1 Å from the highest Si atom", "note": "One k-point couples the damage to its periodic images, so each method's value includes +0.23 eV, by which a shifted 2×2 mesh changes r²SCAN's on the same structures.", "r²SCAN": 7.97, "r²SCAN+rVV10": 7.88, "PBEsol": 6.7, "RPBE": 7.27}, {"member": "point 1 of an evenly scattered sequence", "note": "One k-point couples the damage to its periodic images, so each method's value includes +0.27 eV, by which a shifted 2×2 mesh changes r²SCAN's on the same structures. Its own record lists a doubt.", "r²SCAN": 7.64, "r²SCAN+rVV10": 7.54, "PBEsol": 6.32, "RPBE": 6.9}], "agreement": {"margin": 0.3, "all methods": {"on_each_member's_sign": {"agree": 2, "disagree": 0}, "on_each_pair's_order": {"agree": 1, "disagree": 0}}, "r²SCAN+rVV10 against r²SCAN": {"on_each_member's_sign": {"agree": 2, "disagree": 0}, "on_each_pair's_order": {"agree": 1, "disagree": 0}, "mean_difference": -0.095, "mean_absolute_difference_as_percent_of_the_mean_size": 1.2, "mean_absolute_difference_in_changes_between_members_as_percent_of_their_mean_size": 3.0}, "PBEsol against r²SCAN": {"on_each_member's_sign": {"agree": 2, "disagree": 0}, "on_each_pair's_order": {"agree": 1, "disagree": 0}, "mean_difference": -1.29, "mean_absolute_difference_as_percent_of_the_mean_size": 16.6, "mean_absolute_difference_in_changes_between_members_as_percent_of_their_mean_size": 15.2}, "RPBE against r²SCAN": {"on_each_member's_sign": {"agree": 2, "disagree": 0}, "on_each_pair's_order": {"agree": 1, "disagree": 0}, "mean_difference": -0.72, "mean_absolute_difference_as_percent_of_the_mean_size": 9.2, "mean_absolute_difference_in_changes_between_members_as_percent_of_their_mean_size": 12.1}}}]}